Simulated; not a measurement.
{"material": "P4/nmm BaHCl(001) on Pnma LaBO₃(101)", "family": "junctions of semiconductors and insulators", "design": {"substrate": "LaBO3", "film": "BaHCl", "fit": 1}, "method": "One abrupt interface between two stoichiometric slabs in vacuum, at 0 K, with the film strained to the substrate. Each crystal was relaxed beforehand in r²SCAN+rVV10 in VASP. The learned potential PET-MAD ranked its faces and endings, and with D3 chose the arrangement, and but for a ferromagnet set the film's thinning and inner displacements and each slab's far face, which DFT holds as they are. r²SCAN+rVV10 in our DFT code (PAW, 480 eV, dipole correction) relaxed up to 6 Å on each side of the interface, and the same atoms of each slab alone, for up to three pairs of endings. The values are those of the pair with the highest work of separation less what its two cuts cost in the potential. Band edges are those of the unstrained bulk crystals in HSE06, plus any spin–orbit shift from r²SCAN in VASP, lined up by the atoms' potentials in each slab's middle, and followed to the interface along any field there.", "check_against_measurements": {"summary": "The valence offsets were compared with published measurements on 103 pairs, whatever face was measured, and the conduction offsets on 40, many of them derived from measured gaps. They were 0.91 and 0.93 eV off (root mean square). Half of the valence offsets were within 0.38 eV, but 19 missed by over 1 eV, and the worst by 3.9 eV. Sorted afterwards, those with a face that is said to be made neutral by a partly filled plane, or with a warning of a field, did no better than predicting no change, and those with a gap of over 6 eV were about 1.2 eV off. The work and the dipole are unchecked. About a fifth of the library was added after this comparison: most of its magnets, ordered alloys and semimetals, every crystal of over 24 atoms, and those with Pr, Nd or a noble gas.", "properties": {"valence offset": {"bar": "missed, with a mean error in a change of 0.92 eV, against a bar of 0.35 and 1.76 for predicting no change", "least_change_taken_as_resolved": "0.95 eV"}, "conduction offset": {"bar": "missed, with a mean error in a change of 0.70 eV, against a bar of 0.35 and 1.42 for predicting no change", "least_change_taken_as_resolved": "0.95 eV"}}}, "warnings": ["Nothing tests whether the two crystals would react, or whether this interface could be grown. Other faces, endings or oxygen contents can give very different values."], "substrate": {"formula": "LaBO3", "space_group": "Pnma", "lattice_lengths_A": [5.806, 5.108, 8.235], "face": "(101)", "cells_in_the_ending": 1, "outer_planes_before_relaxing": "O₂, LaB at 0.4 Å, LaO₂ at 0.9 Å, BO at 1.2 Å", "hse06_gap_eV": 6.73, "spin_orbit_coupling_included": true, "bare_ionisation_energy_eV": 6.79, "bare_electron_affinity_eV": 0.05}, "film": {"formula": "BaHCl", "space_group": "P4/nmm", "lattice_lengths_A": [4.369, 4.369, 7.188], "face": "(001)", "cells_in_the_ending": 1, "outer_planes_before_relaxing": "Cl, Ba at 1.0 Å, H₂ at 2.5 Å", "hse06_gap_eV": 4.43, "spin_orbit_coupling_included": true, "bare_ionisation_energy_eV": 6.28, "bare_electron_affinity_eV": 1.85}, "fit": "5 cells of BaHCl(001) on 2 of LaBO₃(101), with [2-10] along [10-1], in 102.9 Å² and 250 atoms; the film is strained by +4.6% and +3.1% in the plane and −4.2% along its normal", "values": {"valence_offset_eV": 1.25, "conduction_offset_eV": -1.05, "work_of_separation_J_per_m2": 0.42, "shortest_distance_across_A": 2.74, "interface_dipole_eV": 0.75, "alignment": "straddling (type I), with the lower conduction edge in BaHCl and the higher valence edge in BaHCl"}, "standard_errors": {}, "definitions": {"valence_offset_eV": "The film's valence edge less the substrate's.", "conduction_offset_eV": "The film's conduction edge less the substrate's.", "work_of_separation_J_per_m2": "The energy to part the interface into two relaxed slabs, with the film still strained.", "shortest_distance_across_A": "The shortest distance between an atom of the substrate and one of the film.", "interface_dipole_eV": "How far joining raises the film's levels against the substrate's, from where a common vacuum level puts them."}, "search": ["the learned potential PET-MAD, with D3's dispersion, relaxed 32 placings, and has a work of separation of 0.49 J/m² for this one", "LaBO₃ ends, before relaxing and in one cell of its face, in O₂, LaB at 0.4 Å, LaO₂ at 0.9 Å, BO at 1.2 Å", "BaHCl ends, before relaxing and in one cell of its face, in Cl, Ba at 1.0 Å, H₂ at 2.5 Å"], "other_endings": [], "bonding": "shortest distance across 2.74 Å (Ba–O, the film's atom first); contacts within 1.17 times their covalent radii and 0.7 Å of both atoms' shortest: Ba–O 4.9 per nm² at 2.74–3.17 Å, Cl–La 3.9 per nm² at 2.95–3.17 Å, Ba–B 1.0 per nm² at 3.26 Å", "structure": {"cell_A": [[0.0, 10.076, 0.0], [-10.217, 0.0, 0.0], [0.0, 0.0, 51.84]], "symbols": "O O La B O O La O B O O B O La O O B La O O O O La B O O La O B O O B O La O O B La O O O O La B O O La O B O O B O La O O B La O O O O La B O O La O B O O B O La O O B La O O O O La B O O La O B O O B O La O O B La O O O O La B O O La O B O O B O La O O B La O O O O La B O O La O B O O B O La O O B La O O O O La B O O La O B O O B O La O O B La O O Cl Ba H H Ba Cl Cl Ba H H Ba Cl Cl Ba H H Ba Cl Cl Ba H H Ba Cl Cl Ba H H Ba Cl Cl Ba H H Ba Cl Cl Ba H H Ba Cl Cl Ba H H Ba Cl Cl Ba H H Ba Cl Cl Ba H H Ba Cl Cl Ba H H Ba Cl Cl Ba H H Ba Cl Cl Ba H H Ba Cl Cl Ba H H Ba Cl Cl Ba H H Ba Cl", "substrate_atoms": 160, "positions_from_the_learned_potential_A": [[-0.06, 9.9, 6.71], [-2.5, 9.91, 6.72], [-3.83, 1.94, 7.18], [-1.28, 0.33, 7.06], [-5.01, 4.09, 7.52], [-2.66, 4.07, 7.54], [-3.83, 8.26, 7.83], [-1.27, 1.51, 7.81], [-3.83, 4.73, 7.78], [-1.28, 7.54, 8.38], [-3.83, 5.94, 8.45], [-1.28, 8.57, 9.29], [-3.83, 1.77, 9.47], [-1.28, 5.21, 9.21], [-0.09, 9.14, 9.69], [-2.46, 9.14, 9.69], [-3.83, 2.99, 10.14], [-1.28, 1.37, 10.23], [-5.02, 3.54, 10.53], [-2.64, 3.53, 10.55], [-0.09, 6.49, 11.36], [-2.46, 6.49, 11.36], [-3.83, 8.62, 11.72], [-1.28, 7.04, 11.79], [-5.02, 0.85, 12.21], [-2.64, 0.85, 12.21], [-3.83, 4.75, 12.51], [-1.28, 8.2, 12.51], [-3.83, 1.44, 12.59], [-1.28, 4.14, 13.2], [-3.83, 2.51, 13.45], [-1.28, 5.21, 14.06], [-3.83, 8.52, 14.14], [-1.28, 1.9, 14.14], [-0.09, 5.8, 14.44], [-2.46, 5.8, 14.44], [-3.83, 9.69, 14.85], [-1.28, 8.07, 14.94], [-5.02, 0.17, 15.28], [-2.64, 0.17, 15.28], [-0.09, 3.14, 16.12], [-2.46, 3.14, 16.12], [-3.83, 5.31, 16.45], [-1.28, 3.69, 16.54], [-5.02, 7.59, 16.95], [-2.64, 7.59, 16.95], [-3.83, 1.41, 17.25], [-1.28, 4.86, 17.26], [-3.83, 8.17, 17.33], [-1.28, 0.8, 17.94], [-3.83, 9.24, 18.19], [-1.28, 1.87, 18.8], [-3.83, 5.18, 18.88], [-1.28, 8.63, 18.89], [-0.09, 2.45, 19.19], [-2.46, 2.45, 19.19], [-3.83, 6.35, 19.6], [-1.26, 4.73, 19.67], [-5.01, 6.92, 20.0], [-2.64, 6.88, 20.05], [-0.1, 9.8, 21.18], [-2.45, 9.94, 20.75], [-3.86, 2.01, 21.22], [-1.32, 0.34, 21.36], [-4.92, 4.38, 21.57], [-2.57, 4.18, 21.74], [-3.8, 8.2, 22.03], [-1.35, 1.56, 22.03], [-3.73, 4.87, 22.02], [-1.12, 7.35, 23.04], [-3.7, 5.93, 22.87], [-1.29, 8.47, 23.84], [-4.59, 2.6, 23.67], [-1.2, 5.09, 23.61], [-0.39, 8.81, 24.81], [-2.28, 9.38, 23.52], [-3.83, 3.21, 24.68], [-0.93, 1.13, 24.32], [-4.25, 4.44, 25.13], [-2.66, 2.58, 25.11], [-5.17, 9.9, 6.71], [-7.61, 9.91, 6.72], [-8.94, 1.94, 7.18], [-6.39, 0.33, 7.06], [-10.12, 4.09, 7.52], [-7.77, 4.07, 7.54], [-8.94, 8.26, 7.83], [-6.38, 1.51, 7.81], [-8.94, 4.73, 7.78], [-6.38, 7.54, 8.38], [-8.94, 5.94, 8.45], [-6.38, 8.57, 9.29], [-8.94, 1.77, 9.47], [-6.39, 5.21, 9.21], [-5.2, 9.14, 9.69], [-7.57, 9.14, 9.69], [-8.94, 2.99, 10.14], [-6.38, 1.37, 10.23], [-10.12, 3.54, 10.53], [-7.75, 3.53, 10.55], [-5.2, 6.49, 11.36], [-7.57, 6.49, 11.36], [-8.94, 8.62, 11.72], [-6.39, 7.04, 11.79], [-10.13, 0.85, 12.21], [-7.75, 0.85, 12.21], [-8.94, 4.75, 12.51], [-6.39, 8.2, 12.51], [-8.94, 1.44, 12.59], [-6.39, 4.14, 13.2], [-8.94, 2.51, 13.45], [-6.39, 5.21, 14.06], [-8.94, 8.52, 14.14], [-6.39, 1.9, 14.14], [-5.2, 5.8, 14.44], [-7.57, 5.8, 14.44], [-8.94, 9.69, 14.85], [-6.39, 8.07, 14.94], [-10.13, 0.17, 15.28], [-7.75, 0.17, 15.28], [-5.2, 3.14, 16.12], [-7.57, 3.14, 16.12], [-8.94, 5.31, 16.45], [-6.39, 3.69, 16.54], [-10.13, 7.59, 16.95], [-7.75, 7.59, 16.95], [-8.94, 1.41, 17.25], [-6.39, 4.86, 17.26], [-8.94, 8.17, 17.33], [-6.39, 0.8, 17.94], [-8.94, 9.24, 18.19], [-6.39, 1.87, 18.8], [-8.94, 5.18, 18.88], [-6.39, 8.63, 18.89], [-5.2, 2.45, 19.19], [-7.57, 2.45, 19.19], [-8.95, 6.33, 19.63], [-6.38, 4.76, 19.66], [-10.14, 6.88, 20.05], [-7.77, 6.86, 20.11], [-5.19, 9.86, 20.81], [-7.57, 9.79, 20.84], [-8.91, 1.93, 21.12], [-6.39, 0.3, 21.21], [-10.05, 4.2, 21.7], [-7.67, 4.19, 21.76], [-8.88, 8.01, 22.13], [-6.41, 1.51, 21.87], [-8.86, 4.75, 22.15], [-6.33, 7.38, 22.87], [-8.91, 5.76, 23.07], [-6.37, 8.58, 23.54], [-8.82, 1.79, 23.55], [-6.14, 5.11, 23.61], [-5.22, 9.29, 23.78], [-7.58, 9.18, 23.81], [-8.83, 2.96, 24.31], [-6.48, 1.25, 24.22], [-10.03, 3.44, 24.7], [-7.62, 3.46, 24.74], [-4.42, 5.8, 45.13], [-3.4, 8.82, 44.18], [-5.44, 7.81, 42.78], [-2.38, 6.8, 42.78], [-4.42, 5.8, 41.39], [-3.39, 8.82, 40.47], [-4.41, 5.79, 38.26], [-3.39, 8.82, 37.33], [-5.43, 7.81, 35.92], [-2.37, 6.8, 35.92], [-4.41, 5.79, 34.51], [-3.39, 8.82, 33.58], [-4.41, 5.79, 31.37], [-3.33, 8.78, 30.39], [-5.42, 7.69, 29.12], [-2.33, 6.83, 29.01], [-4.32, 5.78, 27.45], [-3.44, 8.95, 26.87], [-0.33, 7.81, 45.13], [-9.53, 0.76, 44.18], [-1.36, 9.82, 42.78], [-8.51, 8.82, 42.78], [-0.33, 7.81, 41.39], [-9.52, 0.76, 40.47], [-0.33, 7.81, 38.26], [-9.52, 0.76, 37.33], [-1.35, 9.83, 35.92], [-8.5, 8.82, 35.92], [-0.33, 7.81, 34.51], [-9.52, 0.76, 33.58], [-0.33, 7.81, 31.37], [-9.54, 0.8, 30.39], [-1.29, 9.9, 28.98], [-8.52, 8.75, 29.05], [-0.28, 8.02, 27.37], [-9.25, 0.86, 26.74], [-2.38, 1.76, 45.13], [-1.35, 4.79, 44.18], [-3.4, 3.78, 42.78], [-0.33, 2.77, 42.78], [-2.38, 1.77, 41.39], [-1.35, 4.79, 40.47], [-2.37, 1.76, 38.26], [-1.35, 4.79, 37.33], [-3.39, 3.78, 35.92], [-0.32, 2.77, 35.92], [-2.37, 1.76, 34.51], [-1.35, 4.79, 33.58], [-2.37, 1.76, 31.37], [-1.32, 4.87, 30.36], [-3.42, 3.84, 29.02], [-0.37, 2.86, 28.93], [-2.54, 1.83, 27.72], [-1.32, 5.27, 26.61], [-8.51, 3.78, 45.13], [-7.48, 6.8, 44.18], [-9.53, 5.79, 42.78], [-6.46, 4.79, 42.78], [-8.51, 3.78, 41.39], [-7.48, 6.8, 40.47], [-8.5, 3.78, 38.26], [-7.48, 6.8, 37.33], [-9.52, 5.8, 35.92], [-6.45, 4.79, 35.92], [-8.5, 3.78, 34.51], [-7.48, 6.8, 33.58], [-8.5, 3.78, 31.37], [-7.48, 6.74, 30.44], [-9.46, 5.86, 28.92], [-6.45, 4.77, 28.93], [-8.5, 3.88, 27.37], [-7.16, 6.71, 26.32], [-6.46, 9.83, 45.13], [-5.44, 2.77, 44.18], [-7.49, 1.76, 42.78], [-4.42, 0.76, 42.78], [-6.46, 9.83, 41.39], [-5.43, 2.77, 40.47], [-6.46, 9.83, 38.26], [-5.43, 2.77, 37.33], [-7.48, 1.76, 35.92], [-4.41, 0.76, 35.92], [-6.46, 9.82, 34.51], [-5.43, 2.77, 33.58], [-6.46, 9.83, 31.37], [-5.48, 2.79, 30.41], [-7.51, 1.74, 29.12], [-4.42, 0.74, 29.2], [-6.41, 9.65, 27.9], [-5.59, 2.31, 26.93]], "relaxed_positions_A": [[-0.06, 9.9, 6.71], [-2.5, 9.91, 6.72], [-3.83, 1.94, 7.18], [-1.28, 0.33, 7.06], [-5.01, 4.09, 7.52], [-2.66, 4.07, 7.54], [-3.83, 8.26, 7.83], [-1.27, 1.51, 7.81], [-3.83, 4.73, 7.78], [-1.28, 7.54, 8.38], [-3.83, 5.94, 8.45], [-1.28, 8.57, 9.29], [-3.83, 1.77, 9.47], [-1.28, 5.21, 9.21], [-0.09, 9.14, 9.69], [-2.46, 9.14, 9.69], [-3.83, 2.99, 10.14], [-1.28, 1.37, 10.23], [-5.02, 3.54, 10.53], [-2.64, 3.53, 10.55], [-0.09, 6.49, 11.36], [-2.46, 6.49, 11.36], [-3.83, 8.62, 11.72], [-1.28, 7.04, 11.79], [-5.02, 0.85, 12.21], [-2.64, 0.85, 12.21], [-3.83, 4.75, 12.51], [-1.28, 8.2, 12.51], [-3.83, 1.44, 12.59], [-1.28, 4.14, 13.2], [-3.83, 2.51, 13.45], [-1.28, 5.21, 14.06], [-3.83, 8.52, 14.14], [-1.28, 1.9, 14.14], [-0.09, 5.8, 14.44], [-2.46, 5.8, 14.44], [-3.83, 9.69, 14.85], [-1.28, 8.07, 14.94], [-5.02, 0.17, 15.28], [-2.64, 0.17, 15.28], [-0.09, 3.14, 16.12], [-2.46, 3.14, 16.12], [-3.83, 5.31, 16.45], [-1.28, 3.69, 16.54], [-5.02, 7.59, 16.95], [-2.64, 7.59, 16.95], [-3.83, 1.41, 17.25], [-1.28, 4.86, 17.26], [-3.83, 8.17, 17.33], [-1.28, 0.8, 17.94], [-3.83, 9.24, 18.19], [-1.28, 1.87, 18.8], [-3.83, 5.18, 18.88], [-1.28, 8.63, 18.89], [-0.09, 2.45, 19.19], [-2.46, 2.45, 19.19], [-3.83, 6.35, 19.6], [-1.27, 4.73, 19.68], [-5.01, 6.92, 19.98], [-2.64, 6.89, 20.03], [-0.1, 9.8, 21.18], [-2.45, 9.92, 20.76], [-3.87, 1.99, 21.24], [-1.32, 0.33, 21.37], [-4.93, 4.35, 21.57], [-2.58, 4.17, 21.74], [-3.8, 8.18, 22.05], [-1.36, 1.54, 22.04], [-3.74, 4.86, 22.03], [-1.16, 7.32, 23.02], [-3.71, 5.92, 22.87], [-1.28, 8.46, 23.81], [-4.58, 2.54, 23.68], [-1.22, 5.05, 23.63], [-0.32, 8.81, 24.72], [-2.28, 9.36, 23.52], [-3.83, 3.2, 24.67], [-0.94, 1.11, 24.35], [-4.28, 4.42, 25.11], [-2.62, 2.64, 25.06], [-5.17, 9.9, 6.71], [-7.61, 9.91, 6.72], [-8.94, 1.94, 7.18], [-6.39, 0.33, 7.06], [-10.12, 4.09, 7.52], [-7.77, 4.07, 7.54], [-8.94, 8.26, 7.83], [-6.38, 1.51, 7.81], [-8.94, 4.73, 7.78], [-6.38, 7.54, 8.38], [-8.94, 5.94, 8.45], [-6.38, 8.57, 9.29], [-8.94, 1.77, 9.47], [-6.39, 5.21, 9.21], [-5.2, 9.14, 9.69], [-7.57, 9.14, 9.69], [-8.94, 2.99, 10.14], [-6.38, 1.37, 10.23], [-10.12, 3.54, 10.53], [-7.75, 3.53, 10.55], [-5.2, 6.49, 11.36], [-7.57, 6.49, 11.36], [-8.94, 8.62, 11.72], [-6.39, 7.04, 11.79], [-10.13, 0.85, 12.21], [-7.75, 0.85, 12.21], [-8.94, 4.75, 12.51], [-6.39, 8.2, 12.51], [-8.94, 1.44, 12.59], [-6.39, 4.14, 13.2], [-8.94, 2.51, 13.45], [-6.39, 5.21, 14.06], [-8.94, 8.52, 14.14], [-6.39, 1.9, 14.14], [-5.2, 5.8, 14.44], [-7.57, 5.8, 14.44], [-8.94, 9.69, 14.85], [-6.39, 8.07, 14.94], [-10.13, 0.17, 15.28], [-7.75, 0.17, 15.28], [-5.2, 3.14, 16.12], [-7.57, 3.14, 16.12], [-8.94, 5.31, 16.45], [-6.39, 3.69, 16.54], [-10.13, 7.59, 16.95], [-7.75, 7.59, 16.95], [-8.94, 1.41, 17.25], [-6.39, 4.86, 17.26], [-8.94, 8.17, 17.33], [-6.39, 0.8, 17.94], [-8.94, 9.24, 18.19], [-6.39, 1.87, 18.8], [-8.94, 5.18, 18.88], [-6.39, 8.63, 18.89], [-5.2, 2.45, 19.19], [-7.57, 2.45, 19.19], [-8.95, 6.33, 19.63], [-6.39, 4.76, 19.68], [-10.14, 6.88, 20.05], [-7.78, 6.87, 20.1], [-5.2, 9.85, 20.82], [-7.58, 9.79, 20.83], [-8.92, 1.92, 21.14], [-6.4, 0.29, 21.22], [-10.06, 4.18, 21.69], [-7.69, 4.18, 21.75], [-8.9, 8.0, 22.16], [-6.41, 1.49, 21.88], [-8.87, 4.74, 22.14], [-6.33, 7.35, 22.85], [-8.92, 5.75, 23.06], [-6.36, 8.55, 23.54], [-8.83, 1.76, 23.55], [-6.16, 5.09, 23.64], [-5.21, 9.25, 23.77], [-7.57, 9.16, 23.8], [-8.83, 2.93, 24.32], [-6.47, 1.21, 24.25], [-10.03, 3.42, 24.7], [-7.62, 3.42, 24.73], [-4.39, 5.81, 45.11], [-3.37, 8.84, 44.16], [-5.42, 7.83, 42.76], [-2.35, 6.82, 42.77], [-4.4, 5.81, 41.38], [-3.36, 8.84, 40.45], [-4.39, 5.81, 38.25], [-3.37, 8.84, 37.31], [-5.41, 7.83, 35.91], [-2.34, 6.82, 35.91], [-4.39, 5.81, 34.5], [-3.36, 8.84, 33.57], [-4.39, 5.81, 31.36], [-3.3, 8.8, 30.41], [-5.39, 7.69, 29.1], [-2.29, 6.87, 29.0], [-4.29, 5.8, 27.47], [-3.38, 8.97, 26.8], [-0.31, 7.83, 45.11], [-9.5, 0.78, 44.16], [-1.33, 9.84, 42.76], [-8.48, 8.84, 42.77], [-0.31, 7.83, 41.38], [-9.49, 0.77, 40.45], [-0.3, 7.83, 38.25], [-9.5, 0.78, 37.31], [-1.32, 9.84, 35.91], [-8.47, 8.84, 35.91], [-0.3, 7.83, 34.5], [-9.49, 0.77, 33.57], [-0.3, 7.83, 31.36], [-9.51, 0.82, 30.41], [-1.26, 9.92, 28.97], [-8.5, 8.76, 29.03], [-0.27, 8.02, 27.4], [-9.21, 0.85, 26.69], [-2.35, 1.78, 45.11], [-1.33, 4.81, 44.16], [-3.37, 3.8, 42.76], [-0.31, 2.79, 42.77], [-2.35, 1.78, 41.38], [-1.32, 4.8, 40.45], [-2.34, 1.78, 38.25], [-1.32, 4.81, 37.31], [-3.37, 3.8, 35.91], [-0.3, 2.79, 35.91], [-2.34, 1.78, 34.5], [-1.32, 4.8, 33.57], [-2.34, 1.78, 31.36], [-1.29, 4.89, 30.38], [-3.39, 3.86, 29.01], [-0.33, 2.89, 28.91], [-2.5, 1.85, 27.75], [-1.3, 5.29, 26.57], [-8.48, 3.8, 45.11], [-7.46, 6.82, 44.16], [-9.5, 5.81, 42.76], [-6.44, 4.8, 42.77], [-8.48, 3.8, 41.38], [-7.45, 6.82, 40.45], [-8.47, 3.8, 38.25], [-7.45, 6.82, 37.31], [-9.5, 5.81, 35.91], [-6.43, 4.81, 35.91], [-8.47, 3.8, 34.5], [-7.45, 6.82, 33.57], [-8.47, 3.8, 31.36], [-7.45, 6.75, 30.45], [-9.42, 5.9, 28.89], [-6.42, 4.79, 28.92], [-8.47, 3.87, 27.42], [-7.1, 6.66, 26.22], [-6.44, 9.84, 45.11], [-5.41, 2.79, 44.16], [-7.46, 1.78, 42.76], [-4.39, 0.77, 42.77], [-6.44, 9.85, 41.38], [-5.41, 2.79, 40.45], [-6.43, 9.84, 38.25], [-5.41, 2.79, 37.31], [-7.45, 1.78, 35.91], [-4.39, 0.78, 35.91], [-6.43, 9.84, 34.5], [-5.41, 2.79, 33.57], [-6.43, 9.84, 31.36], [-5.46, 2.82, 30.43], [-7.49, 1.77, 29.1], [-4.39, 0.75, 29.19], [-6.38, 9.68, 27.93], [-5.56, 2.31, 26.89]], "largest_force_eV_per_A": 0.07}, "run_times": ["structure search with the learned potential PET-MAD and D3 (250 atoms): 701 s on 16 vCPUs (AMD EPYC).", "r²SCAN+rVV10 potentials and edges of a bulk crystal in our DFT code, 2 runs (6 to 20 atoms): 5 to 9 s each on 16 vCPUs (AMD EPYC).", "HSE06 band edges of a bulk crystal in our DFT code, 2 runs (6 to 20 atoms): 6 to 14 s each on 16 vCPUs (AMD EPYC).", "r²SCAN+rVV10 relaxation of a slab in our DFT code, 3 runs (90 to 250 atoms): 68 to 607 s each on 16 vCPUs (AMD EPYC, Intel Xeon).", "r²SCAN+rVV10 single point of a slab in our DFT code, 3 runs (90 to 250 atoms): 52 to 145 s each on 16 vCPUs (AMD EPYC)."]}